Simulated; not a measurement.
{"title": "Diffusion of S through Al₃Sc, as an interstitial", "series": ["Light impurities in Al₃Sc, between the sites", "S in intermetallic compounds, between the sites"], "method": "Plane-wave PAW DFT in VASP 6.6.1, in a neutral periodic cell of the ideal crystal, of fixed size, with no spin–orbit coupling. The supercells have no spin, though PBEsol tested the guest's main structures for a moment. The learned potentials PET-OMat-S 1.0 and PET-MAD-S 1.6 proposed structures and shaped the optimiser's steps, and give none of the values. r²SCAN relaxed them with quicker settings: a coarse 2×2×2 k-mesh, a smearing of 0.2 eV, a cutoff of 400 eV, and softer PAW datasets, some with fewer semicore shells. Those also gave the guest's force constants, by central differences with the host held still. Its final energies are single points at 500 eV, with the recommended or harder datasets, on a 5×5×5 mesh in the coarse mesh's density (Harris's energy), extrapolated from a smearing of 0.1 eV to none. For those each structure was given any symmetry that it had within 0.1 Å, and stretched to those datasets' lattice, which was relaxed at 800 eV. r²SCAN+rVV10, PBEsol and RPBE gave single points at those structures on the coarse mesh, stretched to each one's own lattice (for r²SCAN+rVV10 only to first order, by the pressure), and take r²SCAN's correction for the mesh and its force constants. Each relaxed its own gases and elements.", "search": "Between them the potentials found 12 forms and tried 38 paths. r²SCAN's runs on those that could matter numbered 7 for single points, 2 for relaxations and 1 for searches for saddles. Each new saddle that converged was followed down to its ends. Twenty random cases were searched again, harder and from another seed but with the same potentials. They gave no path that was over 0.02 eV (1%) lower. The guest may push out a host atom that stays near, but the crystal has no other defect. In a real film, grain boundaries are often much faster than the lattice.", "definitions": "A migration barrier is the highest saddle of the lowest path found on which the guest can travel without end in those directions, over its lowest form. Directions are on the conventional cell's three axes. The diffusivity is a lone interstitial's, from harmonic transition-state theory for each hop found, summed over the crystal's network of them. It counts only the guest's own vibrations, and leaves out the host's, tunnelling, recrossing, expansion, melting and changes of phase. The theory fails where a barrier is under a few kT, and an error of 0.1 eV is 0.75 decades at 400 °C. The activation energy and D₀ are those of the tangent to ln D against 1/kT. The permeability is the interstitials' steady flux times a film's thickness, with 1 bar of each named gas on one side and no guest on the other. It assumes a dilute solution, surfaces in equilibrium with the gases, and that no compound of the guest forms, so under a reactive gas it's only a coefficient, to be scaled down to the guest's real activity. A relaxation volume is the defect's swelling of the crystal at a fixed shape: the rise in the cell's pressure times its volume, over the bulk modulus for an even scaling of the perfect crystal. A free crystal's can differ much where the crystal is anisotropic or its atoms shift under pressure, and a small one even in sign. The strain energy is roughly what the even swelling would release, and hasn't been taken off.", "known_errors": "We found no sound measurement for this sort of guest and host, so these values are unchecked. In tests, a still finer mesh moved barriers by up to 0.04 eV (3%) in eight cases, harder datasets at 600 eV by up to 0.01 eV (1%) in six, and a self-consistent density by as much in five. The fine mesh's own correction can be 0.2 eV (about 10%), so the path that the coarse one chose may not be quite the lowest. The cell's size wasn't tested. Relaxation volumes come from the coarse mesh, and were up to 12% off for five interstitials, and probably about 20% for copper's vacancy, though one doubtful test gave 50%. A hop that seemed to lie well under the highest had only one single point, which can miss its top.", "host": {"name": "Al₃Sc", "structure": "Cu₃Au type", "space_group": "Pm-3m (221)", "r²SCAN lattice constants, Å": [4.087, 4.087, 4.087], "r²SCAN bulk modulus, under a uniform stretch with no relaxation, GPa": 92, "supercell": "108 sites, about 12 Å or more from their images", "formation energy, eV per atom": {"r²SCAN": -0.49, "r²SCAN+rVV10": -0.49, "PBEsol": -0.47, "RPBE": -0.44}, "r²SCAN mean Bader charges, e": {"Al": -0.42, "Sc": 1.25}}, "traps": "In r²SCAN, the Al vacancy binds this guest by 2.96 eV. In r²SCAN, the Sc vacancy binds this guest by 1.79 eV. With vacancies in equilibrium, r²SCAN has at most about 10^-11 of the guests as interstitials at 400 °C. So a measured diffusivity would be that much lower, unless the guest moves faster with vacancies, which wasn't calculated. Such traps lower the effective diffusivity, but not the steady permeation by interstitials.", "values": {"migration barrier in all three dimensions, eV": {"static": {"r²SCAN": 0.88, "r²SCAN+rVV10": 0.9, "PBEsol": 0.71, "RPBE": 0.71}, "with zero-point energies": {"r²SCAN": 0.89, "r²SCAN+rVV10": 0.91, "PBEsol": 0.72, "RPBE": 0.72}}, "agreement": "r²SCAN, r²SCAN+rVV10, PBEsol and RPBE put the lowest static barrier from 0.71 to 0.90 eV, a spread of 22% of r²SCAN's value.", "diffusivity": {"log₁₀ D, with D in m²/s": {"100 °C": {"r²SCAN": -18.7, "r²SCAN+rVV10": -19.0, "PBEsol": -16.4, "RPBE": -16.4}, "400 °C": {"r²SCAN": -13.4, "r²SCAN+rVV10": -13.6, "PBEsol": -12.1, "RPBE": -12.1}, "800 °C": {"r²SCAN": -11.0, "r²SCAN+rVV10": -11.1, "PBEsol": -10.2, "RPBE": -10.2}}, "activation energy at 400 °C, eV": {"r²SCAN": 0.88, "r²SCAN+rVV10": 0.9, "PBEsol": 0.71, "RPBE": 0.71}, "log₁₀ D₀ at 400 °C, with D₀ in m²/s": {"r²SCAN": -6.8, "r²SCAN+rVV10": -6.8, "PBEsol": -6.8, "RPBE": -6.8}}, "log₁₀ of the permeability, in atoms m⁻¹ s⁻¹": {"under S₂": {"100 °C": {"r²SCAN": -14.4, "r²SCAN+rVV10": -12.5, "PBEsol": -8.9, "RPBE": -14.0}, "400 °C": {"r²SCAN": 0.0, "r²SCAN+rVV10": 1.0, "PBEsol": 3.0, "RPBE": 0.2}, "800 °C": {"r²SCAN": 6.7, "r²SCAN+rVV10": 7.4, "PBEsol": 8.6, "RPBE": 6.8}}, "under H₂S and H₂": {"100 °C": {"r²SCAN": -22.3, "r²SCAN+rVV10": -20.4, "PBEsol": -18.9, "RPBE": -21.4}, "400 °C": {"r²SCAN": -3.4, "r²SCAN+rVV10": -2.3, "PBEsol": -1.5, "RPBE": -2.9}, "800 °C": {"r²SCAN": 5.6, "r²SCAN+rVV10": 6.2, "PBEsol": 6.7, "RPBE": 5.9}}}}, "the lowest form, in r²SCAN": {"form": "The guest lies 0.91 Å from the nearest site, which is one of Al. Site with no atom of its own within 0.7 Å: Al (0.9 Å from the guest). An atom of Al (2.2 Å from the guest) lies off the sites, or shares one.", "guest's nearest atoms' distances, Å": {"Al": [2.21, 2.51, 2.51, 2.51, 2.51]}, "guest's Bader charge, e": -2.11, "guest's Bader volume, Å³": 23.0, "quanta of the guest's vibrations, meV": [16, 16, 45], "relaxation volume, Å³": 22.4, "strain energy of the fixed cell, eV": 0.08, "atoms around the guest (x y z from it, Å)": "Al 0.00 0.00 -2.21; Al 0.00 -2.16 1.28; Al -2.16 0.00 1.28; Al 2.16 0.00 1.28; Al 0.00 2.16 1.28; Sc -1.96 -1.96 -0.93; Sc 1.96 -1.96 -0.93; Sc -1.96 1.96 -0.93; Sc 1.96 1.96 -0.93; Al 0.00 0.00 3.19"}, "the highest saddle for travel in all three dimensions, in r²SCAN": {"on a hop in which": "the guest moves 2.23 Å and an atom of Al moves 1.32 Å", "form": "The guest lies 1.5 Å from the nearest site, which is one of Al.", "guest's nearest atoms' distances, Å": {"Al": [2.12, 2.12, 2.61], "Sc": [2.4, 2.52]}, "guest's Bader charge, e": -1.99, "guest's Bader volume, Å³": 21.5, "quanta of the guest's vibrations across the path, meV": [38, 59], "relaxation volume, Å³": 30.8, "strain energy of the fixed cell, eV": 0.15, "atoms around the guest (x y z from it, Å)": "Al -1.76 -1.16 -0.27; Al 1.16 1.76 -0.27; Sc 0.87 -0.87 2.06; Sc 0.76 -0.76 -2.28; Al -1.27 1.27 1.90; Al 2.86 -0.77 -0.18; Al 0.77 -2.86 -0.18; Al -1.32 1.32 -2.34"}, "path": {"about": "These hops can be repeated without end, with any steps between forms that differ by under 0.35 Å, which are taken to have no barrier and aren't listed. Energies here are r²SCAN's with the quicker settings, which can be 0.1 eV or more off, over form A, which is the lowest. A form with no energy wasn't fully relaxed in DFT, and its shape may be a learned potential's.", "forms": {"A": {"energy, eV": 0.0, "form": "The guest lies 0.91 Å from the nearest site, which is one of Al. Site with no atom of its own within 0.7 Å: Al (0.9 Å from the guest). An atom of Al (2.2 Å from the guest) lies off the sites, or shares one.", "guest's nearest atoms' distances, Å": {"Al": [2.21, 2.51, 2.51, 2.51, 2.51]}}, "B": {"energy, eV": null, "form": "The guest lies 2.03 Å from the nearest site, which is one of Al.", "guest's nearest atoms' distances, Å": {"Al": [2.33, 2.33, 2.33, 2.33], "Sc": [2.34, 2.34]}}}, "hops": [{"from": "A", "to": "B", "in which": "the guest moves 2.23 Å and an atom of Al moves 1.32 Å", "top, eV": 0.76}, {"from": "B", "to": "A", "in which": "the guest moves 2.23 Å and an atom of Al moves 1.32 Å", "top, eV": 0.76}]}, "run_times": ["a perfect crystal, relaxed in r²SCAN in VASP, 4 runs (1 to 4 atoms): 45 to 265 s each on 32 vCPUs (AMD EPYC).", "a perfect crystal, relaxed in PBEsol in VASP, 3 runs (1 to 4 atoms): 27 to 106 s each on 32 vCPUs (AMD EPYC).", "a perfect crystal, relaxed in RPBE in VASP, 3 runs (1 to 4 atoms): 27 to 97 s each on 32 vCPUs (AMD EPYC).", "a perfect crystal, relaxed in r²SCAN+rVV10 in VASP, 3 runs (1 to 4 atoms): 52 to 306 s each on 32 vCPUs (AMD EPYC).", "a reference gas, relaxed in r²SCAN in VASP, with its vibrations, 3 runs (2 to 3 atoms): 197 to 384 s each on 16 vCPUs (AMD EPYC).", "a reference gas, relaxed in PBEsol in VASP, with its vibrations, 3 runs (2 to 3 atoms): 159 to 232 s each on 16 vCPUs (AMD EPYC).", "a reference gas, relaxed in RPBE in VASP, with its vibrations, 3 runs (2 to 3 atoms): 90 to 222 s each on 16 vCPUs (AMD EPYC, Intel Xeon).", "a reference gas, relaxed in r²SCAN+rVV10 in VASP, with its vibrations, 3 runs (2 to 3 atoms): 550 to 1,131 s each on 16 vCPUs (AMD EPYC, Intel Xeon).", "single points in r²SCAN and r²SCAN+rVV10 in VASP, with Bader charges by critic2, and r²SCAN's levels on the fine mesh, 3 runs (108 to 109 atoms): 1,642 to 3,202 s each on 32 vCPUs (AMD EPYC, Intel Xeon).", "a PBEsol single point in VASP, on the coarse mesh, 3 runs (108 to 109 atoms): 285 to 390 s each on 16 vCPUs (AMD EPYC, Intel Xeon).", "a RPBE single point in VASP, on the coarse mesh, 3 runs (108 to 109 atoms): 428 to 728 s each on 16 vCPUs (AMD EPYC).", "a search for forms and paths with the learned potential PET-OMat-S 1.0, which only proposes structures (109 atoms): 336 s on 8 vCPUs (Intel Xeon).", "a search for forms and paths with the learned potential PET-MAD-S 1.6, which only proposes structures (109 atoms): 661 s on 8 vCPUs (Intel Xeon).", "the choice of the next runs, with any further paths from the learned potential PET-OMat-S 1.0, 5 runs: 2 to 135 s each on 4 vCPUs (AMD EPYC, Intel Xeon).", "a r²SCAN single point in VASP, to screen a proposed structure, 7 runs (109 atoms): 237 to 1,074 s each on 16 vCPUs (AMD EPYC, Intel Xeon).", "a r²SCAN relaxation in VASP, with the guest's force constants, 2 runs (109 atoms): 1,818 to 2,694 s each on 32 vCPUs (AMD EPYC).", "a r²SCAN search for a saddle in VASP, with the guest's force constants and a descent to its ends (109 atoms): 3,127 s on 32 vCPUs (AMD EPYC).", "PBEsol single points in VASP, with and without spin, 2 runs (109 atoms): 766 to 1,334 s each on 16 vCPUs (AMD EPYC)."]}